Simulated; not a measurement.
{"material": "Fm-3m Cs₂SnCl₆(100) on Pnna GeAsSe(001)", "family": "junctions of semiconductors and insulators", "design": {"substrate": "GeAsSe", "film": "Cs2SnCl6", "fit": 1}, "method": "One abrupt interface between two stoichiometric slabs in vacuum, at 0 K, with the film strained to the substrate. Indices are on the axes of each space group's standard setting. Each crystal was relaxed beforehand in r²SCAN+rVV10 in VASP. The learned potential PET-MAD ranked its faces and endings, and with D3 chose the arrangement, and but for magnetic metals and some other magnets set the film's thinning and inner displacements and each slab's far face, which DFT holds as they are. r²SCAN+rVV10 in our DFT code (PAW, 480 eV, dipole correction) relaxed up to 6 Å on each side of the interface, and the same atoms of each slab alone, for up to three pairs of endings. The values are those of the pair with the highest work of separation less the cost of its two cuts, which is the potential's less what the bare slabs gain in DFT. Band edges are those of the unstrained bulk crystals in HSE06, plus any spin–orbit shift from r²SCAN in VASP, lined up by the atoms' potentials in each slab's middle, and followed to the interface along any field there.", "check_against_measurements": {"summary": "The valence offsets were compared with published measurements on 103 pairs, whatever face was measured, and the conduction offsets on 40, many of them derived from measured gaps. They were 0.91 and 0.93 eV off (root mean square). Half of the valence offsets were within 0.38 eV, but 19 missed by over 1 eV, and the worst by 3.9 eV. Sorted afterwards, those with a face that is said to be made neutral by a partly filled plane, or with a warning of a field, did no better than predicting no change, and those with a gap of over 6 eV were about 1.2 eV off. The work and the dipole are unchecked. About a fifth of the library was added after this comparison: most of its magnets, ordered alloys and semimetals, every crystal of over 24 atoms, and those with Pr, Nd or a noble gas.", "properties": {"valence offset": {"bar": "missed, with a mean error in a change of 0.92 eV, against a bar of 0.35 and 1.76 for predicting no change", "least_change_taken_as_resolved": "0.95 eV"}, "conduction offset": {"bar": "missed, with a mean error in a change of 0.70 eV, against a bar of 0.35 and 1.42 for predicting no change", "least_change_taken_as_resolved": "0.95 eV"}}}, "known_limit": "Our DFT code often warns that a k-mesh, which is shifted off Γ, lacks the crystal's symmetry. For 107 bulk crystals with that warning, the HSE06 gaps were within 0.1 eV of VASP's. Its effect on the slabs is untested.", "warnings": ["Nothing tests how far the two crystals would react in time, or whether this interface could be grown. Other faces, endings or oxygen contents can give very different values."], "caution": "Some of these results are doubtful; see the notes after them.", "substrate": {"formula": "GeAsSe", "space_group": "Pnna", "lattice_lengths_A": [5.091, 10.189, 11.843], "face": "(001)", "cells_in_the_ending": 1, "outer_planes_before_relaxing": "As₂Se₂, Ge₃ at 1.6 Å, Ge at 1.8 Å", "on_the_relaxed_bare_face": "each element's outermost atom lies at a depth of 0.0 Å for Se, 0.3 Å for As and 1.5 Å for Ge", "hse06_gap_eV": 2.28, "r2scan_rvv10_gap_without_spin_orbit_coupling_eV": 1.83, "spin_orbit_coupling_included": true, "bare_ionisation_energy_eV": 6.04, "bare_electron_affinity_eV": 3.76}, "film": {"formula": "Cs2SnCl6", "space_group": "Fm-3m", "lattice_lengths_A": [10.288, 10.288, 10.288], "face": "(100)", "cells_in_the_ending": 1, "outer_planes_before_relaxing": "CsCl, SnCl₄ at 2.6 Å (the cut goes through a plane of Cs₂Cl₂, and leaves it partly filled, with CsCl)", "on_the_relaxed_bare_face": "each element's outermost atom lies at a depth of 0.0 Å for Cl, 0.2 Å for Cs and 2.5 Å for Sn", "note": "The lattice lengths are the unstrained crystal's, and the bare levels the strained film's.", "hse06_gap_eV": 3.92, "r2scan_rvv10_gap_without_spin_orbit_coupling_eV": 3.06, "spin_orbit_coupling_included": true, "bare_ionisation_energy_eV": 6.6, "bare_electron_affinity_eV": 2.68}, "fit": "2 cells of Cs₂SnCl₆(100) on 2 of GeAsSe(001), with [010] along [100], in 103.7 Å² and 168 atoms; the film is strained by −1.0% and −1.0% in the plane and +1.0% along its normal", "values": {"valence_offset_eV": -0.94, "conduction_offset_eV": 0.7, "work_of_separation_J_per_m2": 0.16, "shortest_distance_across_A": 3.47, "interface_dipole_eV": -0.38, "alignment": "straddling (type I), with the lower conduction edge in GeAsSe and the higher valence edge in GeAsSe"}, "standard_errors": {}, "definitions": {"valence_offset_eV": "The film's valence edge less the substrate's.", "conduction_offset_eV": "The film's conduction edge less the substrate's.", "work_of_separation_J_per_m2": "The energy to part the interface into two relaxed slabs, with the film still strained.", "shortest_distance_across_A": "The shortest distance between an atom of the substrate and one of the film.", "interface_dipole_eV": "How far joining raises the film's levels against the substrate's, from where a common vacuum level puts them."}, "search": ["the learned potential PET-MAD, with D3's dispersion, relaxed 32 placings, and has a work of separation of 0.14 J/m² for this one", "GeAsSe ends, before relaxing and in one cell of its face, in As₂Se₂, Ge₃ at 1.6 Å, Ge at 1.8 Å", "Cs₂SnCl₆ ends, before relaxing and in one cell of its face, in CsCl, SnCl₄ at 2.6 Å (the cut goes through a plane of Cs₂Cl₂, and leaves it partly filled, with CsCl)"], "other_endings": [], "bonding": "shortest distance across 3.47 Å (Cl–Se, the film's atom first); contacts within 1.17 times their covalent radii and 0.7 Å of both atoms' shortest: Cs–Se 3.9 per nm² at 3.76–4.07 Å, Cs–As 1.9 per nm² at 3.94–3.96 Å", "structure": {"cell_A": [[10.182, 0.0, 0.0], [0.0, 10.189, 0.0], [0.0, 0.0, 57.6]], "symbols": "Se Se As As Ge Ge Ge Ge As As Se Se Se Se As As Ge Ge Ge Ge As As Se Se Se Se As As Ge Ge Ge Ge As As Se Se Se Se As As Ge Ge Ge Ge As As Se Se Se Se As As Ge Ge Ge Ge As As Se Se Se Se As As Ge Ge Ge Ge As As Se Se Se Se As As Ge Ge Ge Ge As As Se Se Se Se As As Ge Ge Ge Ge As As Se Se Cs Cl Sn Cl Cl Cl Cl Cl Cs Cs Cl Sn Cl Cl Cl Cl Cl Cs Cs Cl Sn Cl Cl Cl Cl Cl Cs Cs Cl Sn Cl Cl Cl Cl Cl Cs Cs Cl Sn Cl Cl Cl Cl Cl Cs Cs Cl Sn Cl Cl Cl Cl Cl Cs Cs Cl Sn Cl Cl Cl Cl Cl Cs Cs Cl Sn Cl Cl Cl Cl Cl Cs", "substrate_atoms": 96, "positions_from_the_learned_potential_A": [[4.74, 1.58, 6.53], [2.9, 8.61, 6.53], [0.4, 5.96, 6.8], [2.15, 4.23, 6.81], [3.82, 10.19, 8.01], [1.52, 7.64, 8.21], [1.03, 2.56, 8.2], [3.82, 5.1, 8.41], [0.41, 9.31, 9.61], [2.15, 0.88, 9.6], [4.72, 3.49, 9.88], [2.92, 6.7, 9.88], [0.36, 6.69, 12.51], [2.18, 3.5, 12.51], [4.69, 0.87, 12.74], [2.95, 9.32, 12.74], [1.27, 5.09, 13.99], [3.6, 2.55, 14.17], [4.04, 7.64, 14.17], [1.27, 0.0, 14.34], [4.69, 4.22, 15.59], [2.95, 5.97, 15.59], [0.36, 8.6, 15.83], [2.18, 1.59, 15.83], [4.73, 1.59, 18.43], [2.91, 8.6, 18.43], [0.4, 5.97, 18.66], [2.15, 4.22, 18.66], [3.82, 0.0, 19.91], [1.5, 7.64, 20.09], [1.05, 2.55, 20.09], [3.82, 5.09, 20.27], [0.4, 9.32, 21.52], [2.15, 0.87, 21.52], [4.73, 3.5, 21.75], [2.91, 6.69, 21.75], [0.34, 6.69, 24.39], [2.13, 3.49, 24.37], [4.68, 0.87, 24.6], [2.93, 9.31, 24.61], [1.23, 5.08, 25.87], [3.58, 2.55, 26.01], [4.05, 7.63, 26.01], [1.29, 10.17, 26.25], [4.67, 4.22, 27.42], [2.93, 5.96, 27.41], [0.38, 8.58, 27.73], [2.29, 1.53, 27.72], [9.83, 1.58, 6.53], [7.99, 8.61, 6.53], [5.49, 5.96, 6.8], [7.24, 4.23, 6.81], [8.91, 10.19, 8.01], [6.61, 7.64, 8.21], [6.12, 2.56, 8.2], [8.91, 5.1, 8.41], [5.5, 9.31, 9.61], [7.24, 0.88, 9.6], [9.81, 3.49, 9.88], [8.02, 6.7, 9.88], [5.46, 6.69, 12.51], [7.27, 3.5, 12.51], [9.78, 0.87, 12.74], [8.04, 9.32, 12.74], [6.36, 5.09, 13.99], [8.69, 2.55, 14.17], [9.13, 7.64, 14.17], [6.36, 0.0, 14.34], [9.78, 4.22, 15.59], [8.04, 5.97, 15.59], [5.46, 8.6, 15.83], [7.27, 1.59, 15.83], [9.82, 1.59, 18.43], [8.0, 8.6, 18.43], [5.49, 5.97, 18.66], [7.24, 4.22, 18.66], [8.91, 0.0, 19.91], [6.59, 7.64, 20.09], [6.14, 2.55, 20.09], [8.91, 5.09, 20.27], [5.49, 9.32, 21.52], [7.24, 0.87, 21.52], [9.82, 3.5, 21.75], [8.0, 6.69, 21.75], [5.49, 6.69, 24.37], [7.3, 3.51, 24.41], [9.78, 0.9, 24.69], [8.06, 9.33, 24.65], [6.38, 5.11, 25.87], [8.66, 2.56, 26.12], [9.13, 7.64, 26.07], [6.36, 0.02, 26.21], [9.78, 4.24, 27.52], [8.03, 5.98, 27.51], [5.4, 8.64, 27.69], [7.21, 1.59, 27.74], [5.06, 1.33, 50.89], [7.61, 8.96, 51.07], [7.61, 8.97, 48.6], [10.06, 8.97, 48.59], [5.17, 8.97, 48.58], [7.61, 1.22, 48.59], [7.62, 6.53, 48.58], [7.62, 8.98, 46.14], [10.16, 1.34, 45.99], [5.07, 1.34, 45.93], [7.61, 3.88, 45.81], [7.62, 3.88, 43.35], [4.97, 8.97, 43.34], [0.08, 8.98, 43.35], [7.62, 6.33, 43.35], [7.61, 1.43, 43.35], [7.62, 3.88, 40.89], [5.07, 1.34, 40.75], [10.16, 1.34, 40.75], [7.62, 8.98, 40.61], [7.62, 8.98, 38.15], [10.06, 8.97, 38.15], [5.17, 8.98, 38.15], [7.62, 1.24, 38.15], [7.61, 6.53, 38.15], [7.61, 8.97, 35.7], [10.16, 1.33, 35.52], [5.06, 1.34, 35.48], [7.65, 3.88, 35.35], [7.61, 3.86, 32.89], [4.97, 8.97, 32.93], [0.08, 8.94, 32.91], [7.64, 6.3, 32.87], [7.59, 1.42, 32.93], [2.55, 8.93, 30.44], [10.03, 1.22, 30.55], [10.15, 6.42, 50.89], [2.52, 3.87, 51.07], [2.52, 3.88, 48.6], [4.97, 3.87, 48.59], [0.08, 3.88, 48.58], [2.52, 6.32, 48.59], [2.52, 1.43, 48.58], [2.53, 3.88, 46.14], [5.07, 6.43, 45.99], [10.16, 6.43, 45.93], [2.52, 8.98, 45.81], [2.52, 8.98, 43.35], [10.06, 3.88, 43.34], [5.17, 3.89, 43.35], [2.53, 1.24, 43.35], [2.52, 6.53, 43.35], [2.52, 8.98, 40.89], [10.16, 6.43, 40.75], [5.07, 6.43, 40.75], [2.53, 3.88, 40.61], [2.52, 3.88, 38.15], [4.97, 3.88, 38.15], [0.08, 3.89, 38.15], [2.53, 6.33, 38.15], [2.52, 1.43, 38.15], [2.52, 3.88, 35.69], [5.07, 6.43, 35.54], [10.16, 6.42, 35.47], [2.52, 8.99, 35.36], [2.52, 8.96, 32.89], [10.04, 3.84, 32.83], [5.17, 3.87, 32.96], [2.5, 1.21, 32.87], [2.52, 6.52, 32.95], [7.53, 3.83, 30.42], [5.07, 6.41, 30.68]], "relaxed_positions_A": [[4.74, 1.58, 6.53], [2.9, 8.61, 6.53], [0.4, 5.96, 6.8], [2.15, 4.23, 6.81], [3.82, 10.19, 8.01], [1.52, 7.64, 8.21], [1.03, 2.56, 8.2], [3.82, 5.1, 8.41], [0.41, 9.31, 9.61], [2.15, 0.88, 9.6], [4.72, 3.49, 9.88], [2.92, 6.7, 9.88], [0.36, 6.69, 12.51], [2.18, 3.5, 12.51], [4.69, 0.87, 12.74], [2.95, 9.32, 12.74], [1.27, 5.09, 13.99], [3.6, 2.55, 14.17], [4.04, 7.64, 14.17], [1.27, 0.0, 14.34], [4.69, 4.22, 15.59], [2.95, 5.97, 15.59], [0.36, 8.6, 15.83], [2.18, 1.59, 15.83], [4.73, 1.59, 18.43], [2.91, 8.6, 18.43], [0.4, 5.97, 18.66], [2.15, 4.22, 18.66], [3.82, 0.0, 19.91], [1.5, 7.64, 20.09], [1.05, 2.55, 20.09], [3.82, 5.09, 20.27], [0.4, 9.32, 21.52], [2.15, 0.87, 21.52], [4.73, 3.5, 21.75], [2.91, 6.69, 21.75], [0.34, 6.69, 24.39], [2.14, 3.48, 24.38], [4.69, 0.86, 24.6], [2.93, 9.32, 24.61], [1.24, 5.08, 25.86], [3.59, 2.55, 26.01], [4.04, 7.64, 26.02], [1.29, 10.17, 26.26], [4.68, 4.22, 27.43], [2.94, 5.96, 27.42], [0.38, 8.56, 27.74], [2.28, 1.54, 27.72], [9.83, 1.58, 6.53], [7.99, 8.61, 6.53], [5.49, 5.96, 6.8], [7.24, 4.23, 6.81], [8.91, 10.19, 8.01], [6.61, 7.64, 8.21], [6.12, 2.56, 8.2], [8.91, 5.1, 8.41], [5.5, 9.31, 9.61], [7.24, 0.88, 9.6], [9.81, 3.49, 9.88], [8.02, 6.7, 9.88], [5.46, 6.69, 12.51], [7.27, 3.5, 12.51], [9.78, 0.87, 12.74], [8.04, 9.32, 12.74], [6.36, 5.09, 13.99], [8.69, 2.55, 14.17], [9.13, 7.64, 14.17], [6.36, 0.0, 14.34], [9.78, 4.22, 15.59], [8.04, 5.97, 15.59], [5.46, 8.6, 15.83], [7.27, 1.59, 15.83], [9.82, 1.59, 18.43], [8.0, 8.6, 18.43], [5.49, 5.97, 18.66], [7.24, 4.22, 18.66], [8.91, 0.0, 19.91], [6.59, 7.64, 20.09], [6.14, 2.55, 20.09], [8.91, 5.09, 20.27], [5.49, 9.32, 21.52], [7.24, 0.87, 21.52], [9.82, 3.5, 21.75], [8.0, 6.69, 21.75], [5.48, 6.7, 24.37], [7.3, 3.5, 24.4], [9.79, 0.88, 24.69], [8.05, 9.33, 24.65], [6.38, 5.11, 25.86], [8.67, 2.56, 26.11], [9.13, 7.64, 26.07], [6.36, 0.01, 26.22], [9.78, 4.24, 27.51], [8.02, 5.98, 27.5], [5.4, 8.63, 27.69], [7.21, 1.61, 27.74], [5.06, 1.32, 50.85], [7.61, 8.96, 51.03], [7.61, 8.96, 48.56], [10.06, 8.96, 48.55], [5.17, 8.97, 48.54], [7.61, 1.21, 48.55], [7.61, 6.52, 48.54], [7.62, 8.97, 46.1], [10.16, 1.33, 45.95], [5.07, 1.33, 45.89], [7.61, 3.87, 45.77], [7.61, 3.87, 43.31], [4.97, 8.96, 43.3], [0.07, 8.98, 43.31], [7.62, 6.32, 43.31], [7.61, 1.43, 43.31], [7.61, 3.87, 40.85], [5.07, 1.33, 40.71], [10.16, 1.33, 40.71], [7.61, 8.97, 40.57], [7.61, 8.97, 38.11], [10.06, 8.96, 38.11], [5.17, 8.98, 38.11], [7.62, 1.23, 38.11], [7.61, 6.52, 38.11], [7.61, 8.97, 35.65], [10.16, 1.32, 35.52], [5.06, 1.33, 35.5], [7.64, 3.87, 35.35], [7.61, 3.86, 32.9], [4.97, 8.98, 32.93], [0.07, 8.94, 32.91], [7.64, 6.3, 32.89], [7.58, 1.41, 32.92], [2.54, 8.93, 30.42], [10.04, 1.22, 30.59], [10.15, 6.42, 50.85], [2.52, 3.86, 51.03], [2.52, 3.87, 48.56], [4.96, 3.87, 48.55], [0.08, 3.87, 48.54], [2.52, 6.31, 48.55], [2.52, 1.42, 48.54], [2.52, 3.87, 46.1], [5.07, 6.42, 45.95], [10.16, 6.42, 45.89], [2.52, 8.97, 45.77], [2.52, 8.97, 43.31], [10.06, 3.87, 43.3], [5.17, 3.88, 43.31], [2.53, 1.23, 43.31], [2.51, 6.52, 43.31], [2.52, 8.97, 40.85], [10.16, 6.42, 40.71], [5.07, 6.42, 40.71], [2.52, 3.87, 40.57], [2.52, 3.87, 38.11], [4.97, 3.87, 38.11], [0.07, 3.88, 38.11], [2.53, 6.32, 38.11], [2.51, 1.43, 38.11], [2.52, 3.87, 35.65], [5.07, 6.43, 35.54], [10.16, 6.42, 35.49], [2.51, 8.98, 35.35], [2.52, 8.96, 32.9], [10.05, 3.84, 32.84], [5.17, 3.87, 32.94], [2.49, 1.22, 32.87], [2.52, 6.52, 32.94], [7.55, 3.84, 30.4], [5.07, 6.41, 30.7]], "largest_force_eV_per_A": 0.077}, "notes_on_the_results": {"warnings": ["Cs₂SnCl₆'s bare levels, and so the dipole, are those of its partly filled plane, and may be far from a real surface's. So may the line-up, where the crystals hardly bond."]}, "run_times": ["structure search with the learned potential PET-MAD and D3 (168 atoms): 236 s on 16 vCPUs (AMD EPYC).", "r²SCAN+rVV10 potentials and edges of a bulk crystal in our DFT code, 2 runs (9 to 24 atoms): 6 to 32 s each on 16 vCPUs (AMD EPYC, Intel Xeon).", "HSE06 band edges of a bulk crystal in our DFT code (24 atoms): 33 s on 60 vCPUs (Intel Xeon).", "HSE06 band edges of a bulk crystal in our DFT code (9 atoms): 10 s on 16 vCPUs (AMD EPYC).", "r²SCAN+rVV10 relaxation of a slab in our DFT code, 3 runs (72 to 168 atoms): 36 to 312 s each on 16 vCPUs (Intel Xeon).", "r²SCAN+rVV10 single point of a slab in our DFT code, 3 runs (72 to 168 atoms): 35 to 438 s each on 16 vCPUs (Intel Xeon)."]}